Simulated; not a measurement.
{"film": "amorphous In–Ga–Zn oxide (In:Ga:Zn = 2:2:1)", "defect": "one Cl in place of an O", "series": "Cl atoms in place of O in amorphous In–Ga–Zn oxide (In:Ga:Zn = 2:2:1), from site to site", "method": "Plane-wave PAW DFT in our DFT code, at the one k-point (¼, ¼, ¼) and at the film's own fixed lattice. r²SCAN found the structures, with the middle of a smooth cutoff at 330 eV in the searches and then at 540 eV. HSE06, DD-PBE0 and HISS are single points at those structures, at 510 eV. DD-PBE0 has 1/ε∞ = 0.278 of exact exchange, by the film's calculated ε∞, and HISS is a double range-separated hybrid. An even number of electrons was relaxed without spin, and then tested for a lower magnetic state in r²SCAN, but not in the hybrids. \"HSE06, relaxed\" is no single point, but has each structure converged again in HSE06. At each charge DFT relaxed starting structures about the site. Where a first round of those gave a form of the wanted sort, with an even number of electrons, a learned potential proposed more. The lowest form of that sort was taken, which needn't be the lowest in the cell. Where hops were searched, it then settled, step by step, into any lower minimum that it reaches with its charge kept, either over less than 0.2 eV or, if that minimum is no hop away, by a way no higher than its lowest hop. The film wasn't annealed about it. At +1 it's the ion Cl⁻ at the chosen O's site, or within 2.5 Å of it. At −1, r²SCAN searched for a form that traps two further electrons on metals, of which one lies within 4.2 Å of that site or of the ion. Where there is none, or the level (+1/−1) lies over the conduction edge, it's a shallow donor as far as this search shows, and any such trap is at most metastable. Its starts had the ion at or beside its site, so that form and level are for an ion that has had no time to diffuse away. Parting into a neutral vacancy and a distant ion is often lower, and is estimated apart, where both were calculated. That adds the vacancy's formation energy to that of the added ion that is its cell's lowest in r²SCAN, with no interaction or barrier. Charge 0 wasn't searched, since all three traps of one electron that we tested gave it to the band in a larger cell. A hop moves the defect by over 1.5 Å, or changes which anions are bonded to each other. It keeps its charge all the way, and in r²SCAN has a barrier back of at least 0.15 eV. Ways on which the charge leaves for a band weren't aimed at, and don't count. A move of under 2.5 Å counts only if the ion both loses a metal and gains one. Changing places with an O was hardly searched. A hop may only cross the void that it's in, and leaving that can take several times as much, so the lowest doesn't show how mobile it is. Its hops were aimed at places between the film's atoms. Most leave its own site vacant, though an O may move in. Those by way of a second vacancy, which may be far lower, weren't searched. A hop's barrier is r²SCAN's highest saddle over the start, with no zero-point energy or correction for images. Where it has several, those within 0.1 eV of that one were tested too, and some lower ones, as where its prefactor is large. Its rate adds the waiting time over any of them that lengthens the wait by a quarter or more in some method. An untested one may still be the slowest. A rate is along that one way, and counts no time in any minimum but the start. A hop's end may fall further. A single hop may be undone, so these aren't the activation energies of diffusion. Climbing-image nudged elastic bands (NEBs) ran towards the likeliest neighbouring minima. A saddle was sought at each hump, and any that converged was relaxed down both sides, until saddles, or NEBs with no hump, joined the two ends, or a few rounds had run. The lowest hops found are given, with each sort of end in turn. Rates are from harmonic transition-state theory with quantum modes and no thermal expansion, times Skodje and Truhlar's tunnelling factor for a parabolic barrier. A prefactor is one saddle's rate divided by exp(−barrier/kT), so it includes the zero-point energy, which the barrier leaves out. Every method's rate has r²SCAN's prefactor, in which any other mode within 15 cm⁻¹ of zero counts as 15. The modes are the whole cell's, at the lower cutoff. Structures and charges are r²SCAN's. A way that was still unjoined after a few rounds of NEBs was dropped, unless those put it under every joined hop, in which case more were run. In, Ga and Zn count as bonded to O, F or N within 2.65, 2.35 and 2.5 Å, and to Cl within 0.35 more. Two anions are bonded within 2.1 Å, or 2.3 with Cl. A metal's count of O leaves out an added O₂. Its bond to O is broken or made if it passes that length by 0.15 Å on both sides.", "film's_making": "The film is modelled by 8 cubic, periodic and stoichiometric cells of 168 atoms, with no surface and no hydrogen of their own. A learned potential cooled each from a melt, at 10 K/ps from 1,900 to 700 K, at no pressure. r²SCAN relaxed the cells to zero pressure, though a cube keeps a shear stress of about 1 GPa, and aged them: it put a vacancy (neutral, and +2) or a proton at each O, or a hydride beside each metal atom, relaxed, undid that and relaxed again, and kept any form that was over 0.04 eV lower with no O–O or metal–metal bond. A wider search can still find lower ones. A sputtered or ALD film isn't made so, and its structure may differ.", "known_errors": "At 14 sites of seven such defects in two compositions, r²SCAN's search was repeated with about twice the starts and paths. Two, of F and Cl in an O's place, found lower starts and hadn't ended. Of the others' 14 lowest barriers, eight stayed within 0.05 eV, and six fell, by 3 to 23%, so a lower hop is often missed. Converged again in cells four times as large, in r²SCAN at the lower cutoff, 13 barriers moved by 0.06 eV (root mean square; 4% of their mean), and one of them by about 20%. Another, which moves 26 atoms, didn't converge there. At the same structures, 94 r²SCAN barriers, none of them O₂'s, differed in VASP by 0.05 eV (root mean square; 4% of their mean), and the oxide ion's by 9%. Against the RPA at the same structures, 131 barriers of F, Cl, N₂ and the oxide ion differed by 8% in r²SCAN, 4% in HSE06, 5% in DD-PBE0 and 14% in HISS (root mean squares, over their mean of 1.3 eV). These defects' prefactors weren't tested, and nor was the harmonic approximation.", "lab_check": "We know of no measured barrier or rate that is surely this defect's, so these values are unchecked.", "cell": {"atoms": "In28 Ga28 Zn14 O98", "side_Å": 13.03, "film's_density_g/cm³": 5.88}, "site": "cell 6, site 84 (InGa3), an O that was chosen at random, apart from its cell's others, though its defect then led to a lower form of the cell", "charges": [{"charge": "+1", "start": {"it_is": "a chloride ion", "its_anions": [{"atom": "Cl", "its_metals_(and_how_many_O_each_has)": "Ga at 2.29 Å (3 O)", "Bader_charge_e": -0.67}]}, "search": "18 relaxations at neighbouring places, 12 NEBs and 3 saddles, some of which may be the same", "hops": "None with a converged saddle, and its charge and spin kept all the way, was found within about 3.5 eV, which doesn't show that there is none."}], "note_on_the_runs": "A run of rough relaxations has up to four, with the time of all and the steps of the longest.", "run_times": ["rough r²SCAN relaxations of a search, in our DFT code, 30 runs (168 atoms): 409 to 2,965 s each on 4 vCPUs (AMD EPYC, Intel Xeon).", "rough r²SCAN bands, with their saddles and descents, in our DFT code, 88 runs (168 atoms): 210 to 5,402 s each on 4 vCPUs (AMD EPYC, Intel Xeon)."]}